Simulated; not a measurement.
{"formula": "Cu2At3", "space_group": "Imm2", "property": "Bader charges", "method": {"name": "r²SCAN+rVV10, with Bader's analysis of the density", "program": "our DFT code", "known_error": "In our tests on over 100 crystals, our DFT code's and VASP's mean charges of an element differed by 0.01 e in the median, and by about 0.3 e at most, in perchlorates, where our DFT code's match a calculation with all the electrons."}, "notes": ["A Bader charge is not an oxidation state: in a salt it's usually smaller, and in an alloy it also counts how the atoms share the space.", "Our own script averages the atoms' charges, and gives any maximum of the density on a bond between two like atoms of a non-metal or metalloid to those atoms.", "Electrons between the atoms, as in an electride, count as an atom's unless the density has a maximum there.", "The values leave out spin–orbit coupling.", "The remaining notes are on the crystal's structure and ground state.", "Nearly all the compounds of At from which the hull is built are copies of like elements' compounds, so a missing competing phase is likelier than usual.", "Spin–orbit coupling, left out unless a result names it, is strong in At. In our r²SCAN tests it raised four astatides' formation energies by 0.2 eV per At atom, lowered KAtF₄'s by as much, and narrowed the astatides' gaps by up to 0.9 eV."], "caution": "The crystal's structure or ground state is in some doubt; see the notes after the results.", "values": {"mean_charges_e": {"Cu": 0.31, "At": -0.2}, "mean_basin_volumes_Å3": {"Cu": 17.1, "At": 42.8}}, "structure": {"cell": {"a": 4.197, "b": 12.74, "c": 6.08}, "sites": [["Cu", "4d", 0, 0.1636, 0], ["At", "2a", 0, 0, 0.2602], ["At", "4d", 0, 0.3409, 0.2304]], "relaxed_in": "r²SCAN+rVV10", "starting_structure": "a guess, made by putting other elements into another crystal's structure, with its cell estimated from like compounds, by learned potentials and a fit to DFT's volumes"}, "ground_state": {"method": "r²SCAN+rVV10", "program": "our DFT code", "energy_above_hull_meV_per_atom": 5, "magnetic_order": "none"}, "notes_on_the_results": {"notes": ["The remaining notes are on the crystal's structure and ground state.", "An estimate puts this formula's other structure higher. It rests on a stored DFT result in our DFT code's r²SCAN, shifted by a fit to the scale of our DFT code's r²SCAN+rVV10. Only the shift depends on a structure that a learned potential relaxed.", "Spin–orbit coupling takes the ground state's density of states at the Fermi level from 0.73 to 0.50 per eV per atom. So large a change may come from a sharp peak, and is then unreliable."]}, "run_times": {"this_property": ["Our DFT code, r²SCAN+rVV10 single point with Bader charges (5 atoms, 540 k-points): 70 s on 4 vCPUs (Intel Xeon)."]}}